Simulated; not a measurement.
{"formula": "Mg2VIr3", "space_group": "Cmmm", "property": "orbital make-up of the electronic states", "method": {"name": "r²SCAN, with Löwdin's projections of the states", "program": "our DFT code", "known_error": "In our tests on 61 crystals, our DFT code and VASP agreed within 0.05 eV on a centre and 1 point on a share nine times in ten, but another choice of orbitals often changes a share by 10 to 60% of itself, and typically moves a centre by 0.1 eV, or by 0.3 for an early metal's d and 0.7 for a metal's p."}, "notes": ["Our DFT code projects the states on free atoms' orbitals, made orthogonal by Löwdin's method, and our own script averages over energy, so counts and shares are approximate.", "A shell's centre is the mean energy of the middle 80% of its filled states, over all its element's atoms, and its marks are the means around their 10% and 90% points. Its count includes its share of the bonds, so a formally empty shell has one too.", "Energies are from the Fermi level, and states are counted down to −12 eV, or −17 for V 3d. A shell may have gaps between its marks, so its centre is a mean and needn't be a level. Weight in a distant band can pull a mark far out, and the centre too.", "Densities of states are of both spins, and are converged to about 5%, except beside narrow peaks and in dips. Those at the Fermi level are averaged over about 0.1 eV, so beside a steep edge they take in its tail.", "The rest of the states lies in shells that aren't named, such as most elements' outer s, or in no orbital, as between the atoms. Most metals' empty p shells aren't projected on, so their neighbours' counts and shares take in part of that weight.", "These states are calculated without spin–orbit coupling, which would split Ir 5d."], "values": {"filled_shells": {"V 3d": {"electrons_per_atom": 3.8, "centre_eV": -3.53, "lower_mark_eV": -5.6, "upper_mark_eV": -1.1}, "Ir 5d": {"electrons_per_atom": 8.3, "centre_eV": -3.48, "lower_mark_eV": -5.4, "upper_mark_eV": -1.7}}, "states_at_the_fermi_level_per_eV_per_atom": 0.23, "mean_states_per_eV_per_atom_in_ranges_from_the_fermi_level": {"−1.5 to 0 eV": 0.33, "−0.3 to 0 eV": 0.11, "0 to 0.3 eV": 0.84, "0 to 1.5 eV": 1.07}, "shares_at_the_fermi_level_percent": {"V 3d": 56, "Ir 5d": 36, "the rest": 8}, "states_at_the_fermi_level_per_eV_per_atom_of_its_element": {"V 3d": 0.76, "Ir 5d": 0.16}}, "structure": {"cell": {"a": 4.311, "b": 12.937, "c": 6.158}, "sites": [["Mg", "2a", 0, 0, 0], ["Mg", "2d", 0, 0, 0.5], ["Mg", "4i", 0, 0.3333, 0], ["V", "4j", 0, 0.3388, 0.5], ["Ir", "4l", 0, 0.5, 0.2595], ["Ir", "8n", 0, 0.1709, 0.2671]], "relaxed_in": "r²SCAN", "starting_structure": "a guess, made by putting other elements into another crystal's structure, and relaxing or resizing it with learned potentials"}, "ground_state": {"method": "r²SCAN", "program": "our DFT code", "energy_above_hull_meV_per_atom": 0, "magnetic_order": "none"}, "notes_on_the_results": {"notes": ["Within 1.5 eV of the Fermi level the density of states, per eV and atom and averaged over about 0.1 eV, is highest (1.72) at +0.40 eV. It stays above half of that from +0.12 to +1.13 eV. Within 1.5 eV of the Fermi level it is lowest (0.10) at −0.15 eV."]}, "run_times": {"this_property": ["Our DFT code, r²SCAN single point with density of states (12 atoms, 486 k-points, 2,816-point k-mesh for the density of states): 41 s on 16 vCPUs (AMD EPYC)."]}}